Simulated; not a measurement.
{"formula": "MgMn2Se4", "space_group": "Fd-3m", "property": "band gap", "method": {"name": "HSE06, without phonons or spin–orbit coupling", "program": "dft", "known_error": "In our tests HSE06 and r²SCAN disagreed on which magnets are half-metals, as on Co₂MnSi and Co₂FeSi, and we have no test of one spin's gap against measurement."}, "notes": ["HSE06 exaggerates a metal's splitting of the spins, and can make a half-metal of one that really has no such gap, or no moments.", "The calculation keeps the crystal's symmetry, so it could miss a gap that needs orbitals or charges to order, or atoms to pair.", "The remaining notes are on the crystal's structure and ground state.", "Without a U, r²SCAN can turn an insulating sulfide or selenide with moments into a metal, as r²SCAN did GaV₄S₈ in our tests, though most such metals had no gap in HSE06 either.", "r²SCAN can give a metal moments that are too large, or that the real one lacks, and can choose the wrong order."], "caution": "The crystal's structure or ground state is in some doubt; see the notes after the results.", "structure": {"origin_choice": 2, "cell": {"a": 10.846}, "sites": [["Mg", "8a", 0.125, 0.125, 0.125], ["Mn", "16d", 0.5, 0.5, 0.5], ["Se", "32e", 0.2609, 0.2609, 0.2609]], "relaxed_in": "r²SCAN", "starting_structure": "a guess, made by putting other elements into another crystal's structure, and relaxing or resizing it with learned potentials"}, "values": {"band_gap_eV": 0.0, "gap_of_one_spin_eV": 2.7}, "ground_state": {"method": "r²SCAN", "program": "dft", "energy_above_hull_meV_per_atom": 54, "band_gap_eV": 0.0, "magnetic_order": "ferromagnetic"}, "notes_on_the_results": {"notes": ["It is a half-metal in HSE06: the minority spin has a gap of 2.70 eV, with the Fermi level about 0.8 eV above the gap's lower edge.", "In r²SCAN it is a half-metal too.", "The remaining notes are on the crystal's structure and ground state.", "The Mn ions lie on a symmetry axis and, by a rough count from the net moment, may have their d level partly filled, and no run started from a Jahn–Teller distortion that alternates from ion to ion. So r²SCAN could have missed a gap that needs such a distortion, or an order of the orbitals or charges."]}, "run_times": {"this_property": ["HSE06 single point with band energies (14 atoms, 4×4×4 k-mesh, bands at 4 k-points, spin-polarised): 80 s on 16 vCPUs (AMD EPYC).", "HSE06 single point with band energies (14 atoms, 4×4×4 k-mesh, bands at 4 k-points, spin-polarised): 89 s on 32 vCPUs (AMD EPYC).", "PBEsol+U single point, 2 runs (14 atoms, 2×2×2 k-mesh, spin-polarised): 8 s each on 4 vCPUs (AMD EPYC).", "PBEsol+U search for the lowest filling of the orbitals (14 atoms, 2×2×2 k-mesh, spin-polarised, light settings): 8 s on 4 vCPUs (AMD EPYC).", "Together these used 70 vCPU-minutes."]}}